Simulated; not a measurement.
{"formula": "CdAl2B28", "space_group": "P1", "property": "relaxed structure and formation energy", "method": {"name": "r²SCAN", "program": "dft", "known_error": "On alloys and other crystals with few anions or none in our tests, it missed measured formation enthalpies by 0.05 eV per atom and volumes by 1.5% on average. Its competing phases and elements may have used any of our builds. Put on one zero, their energies agreed within 0.13 meV per atom in nine of ten, but about one magnetic run in fifty ended in another state."}, "notes": ["A learned potential took the relaxation's first steps, and DFT finished it. No distortion of lower symmetry was looked for, except any that an order of spins or orbitals brings, so the crystal may be unstable against one.", "The hull is built from a list of measured and predicted phases of these elements, in the same method. Most of those were relaxed by a learned potential and then loosely by DFT, which in a few left the potential's cell as it was.", "A label such as Cd1 counts that element's sites, in the structure's order.", "The formation energy is relative to hcp Cd, fcc Al and α-rhombohedral B.", "Our list of phases has no other structure of this formula, so none was compared."], "caution": "Some of these results are doubtful; see the notes after them.", "structure": {"cell": {"a": 7.191, "b": 7.194, "c": 10.969, "alpha": 102.58, "beta": 101.27, "gamma": 111.39}, "sites": [["Cd", "1a", 0.0003, -0.0018, -0.0022], ["Cd", "1a", 0.1972, 0.4737, 0.2733], ["Al", "1a", 0.5546, 0.1791, 0.6173], ["Al", "1a", 0.5804, 0.4687, 0.8862], ["Al", "1a", 0.6136, 0.7639, 0.1507], ["Al", "1a", 0.9358, 0.5231, 0.5787], ["B", "1a", 0.1918, 0.0953, 0.2741], ["B", "1a", 0.1915, 0.2524, 0.4332], ["B", "1a", 0.1929, 0.5961, 0.774], ["B", "1a", 0.1945, 0.7539, 0.9315], ["B", "1a", 0.2122, 0.1089, 0.5481], ["B", "1a", 0.2147, 0.3574, 0.7979], ["B", "1a", 0.2169, 0.6091, 0.0483], ["B", "1a", 0.2214, 0.8632, 0.2993], ["B", "1a", 0.2301, 0.3684, 0.9654], ["B", "1a", 0.2349, 0.8722, 0.4669], ["B", "1a", 0.3511, 0.1117, 0.4235], ["B", "1a", 0.3476, 0.6083, 0.9269], ["B", "1a", 0.3614, 0.2745, 0.7083], ["B", "1a", 0.3624, 0.6746, 0.6779], ["B", "1a", 0.3653, 0.5193, 0.5247], ["B", "1a", 0.3635, 0.7767, 0.2095], ["B", "1a", 0.3671, 0.0175, 0.0238], ["B", "1a", 0.3682, 0.1774, 0.1827], ["B", "1a", 0.399, 0.2844, 0.0499], ["B", "1a", 0.4028, 0.7885, 0.5505], ["B", "1a", 0.5021, 0.0147, 0.1796], ["B", "1a", 0.5051, 0.5139, 0.6772], ["B", "1a", 0.5544, 0.1866, 0.9677], ["B", "1a", 0.5579, 0.4389, 0.2189], ["B", "1a", 0.5644, 0.6764, 0.3109], ["B", "1a", 0.5578, 0.9371, 0.7199], ["B", "1a", 0.5618, 0.6937, 0.4697], ["B", "1a", 0.5624, 0.1738, 0.8078], ["B", "1a", 0.6179, 0.7814, 0.9593], ["B", "1a", 0.6216, 0.5228, 0.5495], ["B", "1a", 0.6267, 0.2852, 0.4592], ["B", "1a", 0.6229, 0.7679, 0.7983], ["B", "1a", 0.624, 0.0206, 0.0496], ["B", "1a", 0.6271, 0.2687, 0.2996], ["B", "1a", 0.6783, 0.4419, 0.0918], ["B", "1a", 0.6843, 0.9468, 0.5901], ["B", "1a", 0.7817, 0.1711, 0.2187], ["B", "1a", 0.7858, 0.6779, 0.7182], ["B", "1a", 0.8204, 0.1876, 0.5568], ["B", "1a", 0.8168, 0.4393, 0.2443], ["B", "1a", 0.8156, 0.2797, 0.0852], ["B", "1a", 0.8192, 0.7855, 0.5884], ["B", "1a", 0.821, 0.6818, 0.0599], ["B", "1a", 0.8178, 0.9422, 0.7446], ["B", "1a", 0.8327, 0.8489, 0.3457], ["B", "1a", 0.8329, 0.3508, 0.8401], ["B", "1a", 0.9499, 0.0877, 0.3033], ["B", "1a", 0.9559, 0.5927, 0.8023], ["B", "1a", 0.9634, 0.0981, 0.4696], ["B", "1a", 0.9674, 0.3479, 0.7213], ["B", "1a", 0.9681, 0.5976, 0.969], ["B", "1a", 0.9702, 0.8499, 0.2232], ["B", "1a", 0.9895, 0.2055, 0.8357], ["B", "1a", 0.9921, 0.7063, 0.3371], ["B", "1a", 0.9891, 0.3634, 0.9924], ["B", "1a", 0.9948, 0.8595, 0.4946]], "relaxed_in": "r²SCAN", "before_relaxation": {"source": "a guess, made by putting other elements into another crystal's structure, and relaxing or resizing it with learned potentials", "space_group": "P1", "cell": {"a": 7.182, "b": 7.196, "c": 10.961, "alpha": 102.5, "beta": 101.31, "gamma": 111.28}, "sites": [["Cd", "1a", 0, 0, 0], ["Cd", "1a", 0.1951, 0.4686, 0.2711], ["Al", "1a", 0.5413, 0.1587, 0.6111], ["Al", "1a", 0.5812, 0.4681, 0.8856], ["Al", "1a", 0.6145, 0.7667, 0.1519], ["Al", "1a", 0.9319, 0.5163, 0.579], ["B", "1a", 0.1902, 0.096, 0.2723], ["B", "1a", 0.1898, 0.2534, 0.4323], ["B", "1a", 0.1937, 0.5963, 0.7741], ["B", "1a", 0.194, 0.7548, 0.9313], ["B", "1a", 0.2113, 0.1086, 0.5465], ["B", "1a", 0.2172, 0.3591, 0.799], ["B", "1a", 0.2184, 0.6096, 0.0487], ["B", "1a", 0.2205, 0.8625, 0.2985], ["B", "1a", 0.231, 0.3686, 0.9664], ["B", "1a", 0.2323, 0.8702, 0.4656], ["B", "1a", 0.3466, 0.1105, 0.4223], ["B", "1a", 0.3475, 0.6076, 0.9268], ["B", "1a", 0.3622, 0.2742, 0.7072], ["B", "1a", 0.3633, 0.6759, 0.6786], ["B", "1a", 0.3649, 0.5189, 0.5237], ["B", "1a", 0.3646, 0.775, 0.2123], ["B", "1a", 0.366, 0.0182, 0.0221], ["B", "1a", 0.3668, 0.1779, 0.1823], ["B", "1a", 0.3988, 0.2847, 0.05], ["B", "1a", 0.4015, 0.7862, 0.5498], ["B", "1a", 0.5017, 0.0162, 0.1787], ["B", "1a", 0.5036, 0.5144, 0.6777], ["B", "1a", 0.5559, 0.1883, 0.9681], ["B", "1a", 0.5579, 0.4391, 0.2189], ["B", "1a", 0.5593, 0.6771, 0.3103], ["B", "1a", 0.5593, 0.9357, 0.7192], ["B", "1a", 0.5622, 0.6935, 0.4693], ["B", "1a", 0.5648, 0.1734, 0.8074], ["B", "1a", 0.6202, 0.7823, 0.9604], ["B", "1a", 0.6216, 0.5233, 0.55], ["B", "1a", 0.6245, 0.2815, 0.4602], ["B", "1a", 0.6241, 0.7678, 0.798], ["B", "1a", 0.625, 0.0218, 0.0503], ["B", "1a", 0.6261, 0.268, 0.3003], ["B", "1a", 0.6777, 0.4409, 0.092], ["B", "1a", 0.684, 0.9431, 0.591], ["B", "1a", 0.7822, 0.1727, 0.2192], ["B", "1a", 0.7858, 0.6757, 0.7174], ["B", "1a", 0.8159, 0.185, 0.5565], ["B", "1a", 0.8179, 0.4397, 0.2451], ["B", "1a", 0.8187, 0.28, 0.0868], ["B", "1a", 0.8205, 0.7849, 0.5875], ["B", "1a", 0.8207, 0.6831, 0.06], ["B", "1a", 0.8207, 0.9414, 0.7456], ["B", "1a", 0.8342, 0.8498, 0.3459], ["B", "1a", 0.8351, 0.3506, 0.8421], ["B", "1a", 0.9495, 0.0894, 0.3032], ["B", "1a", 0.9552, 0.5906, 0.8019], ["B", "1a", 0.9621, 0.0974, 0.4698], ["B", "1a", 0.9689, 0.3486, 0.7228], ["B", "1a", 0.9685, 0.5973, 0.9693], ["B", "1a", 0.9695, 0.8508, 0.2232], ["B", "1a", 0.9919, 0.2042, 0.8357], ["B", "1a", 0.9925, 0.7055, 0.3369], ["B", "1a", 0.9929, 0.3638, 0.995], ["B", "1a", 0.9934, 0.8603, 0.4943]]}}, "values": {"formation_energy_eV_per_atom": -0.041, "energy_above_hull_meV_per_atom": 0, "cohesive_energy_eV_per_atom": 5.9, "band_gap_eV": 0.89, "density_g_per_cm3": 3.17, "volume_Å3_per_atom": 7.93, "magnetic_order": "none", "dimensions_of_bonding": 3, "is_polar": true, "nearest_neighbours_Å": {"B–B": 1.72, "Al–B": 2.04, "Cd–B": 2.4}, "neighbours": {"Cd1 and Cd2": "16 B at 2.40 to 2.94 Å [2 more B at 3.06 to 3.09 Å]", "Al1 and Al3": "14 B at 2.04 to 2.65 Å [more B from 3.05 Å]", "Al2": "12 B at 2.05 to 2.49 Å [2 more B at 2.72 Å]", "Al4": "10 B (8 at 2.17 to 2.36 and 2 at 2.70 to 2.74 Å) [2 more B at 3.10 to 3.12 Å]", "B1, B18, B41 and B55": "6 B at 1.76 to 1.86 Å and 2 Cd at 2.66 to 2.94 Å", "B2, B4, B8, B9, B15, B17, B19, B27, B40, B44, B53 and B54": "6 B at 1.72 to 1.86 Å and 1 Cd at 2.55 to 2.72 Å", "B3, B5, B6, B10, B20, B23, B26, B38, B42 and B48": "6 B at 1.73 to 1.85 Å and 1 Al at 2.26 to 2.49 Å", "B7, B24, B32, B33, B37, B47, B51 and B52": "6 B at 1.74 to 1.85 Å, 1 Al at 2.33 to 2.59 Å and 1 Cd at 2.75 to 2.92 Å", "B11, B21, B36 and B45": "6 B at 1.76 to 1.84 Å and 1 Al at 2.17 to 2.21 Å", "B12, B22, B35 and B46": "6 B at 1.77 to 1.83 Å and 2 Al at 2.30 to 2.54 Å", "B13 and B28": "4 B (3 at 1.74 to 1.81 and 1 at 2.07 Å) and 2 Al at 2.05 to 2.09 Å", "B14 and B56": "6 B at 1.77 to 1.88 Å and 1 Al at 2.70 to 2.74 Å", "B16 and B25": "4 B (3 at 1.72 to 1.78 and 1 at 2.08 Å), 1 Al at 2.04 to 2.05 Å and 1 Cd at 2.40 Å", "B29 and B43": "4 B (3 at 1.76 to 1.81 and 1 at 2.08 Å), 2 Al at 2.11 to 2.14 Å and 1 Cd at 2.49 to 2.51 Å", "B30 and B50": "6 B at 1.77 to 1.83 Å and 2 Al (1 at 2.22 to 2.24 and 1 at 2.64 to 2.65 Å)", "B31 and B39": "4 B at 1.73 to 2.01 Å and 2 Al at 2.12 to 2.19 Å", "B34 and B49": "6 B at 1.73 to 1.88 Å"}, "shortest_distances_of_other_pairs_Å": {"Al–Al": 3.11, "Cd–Al": 3.61, "Cd–Cd": 3.62}, "lowest_mixture_of_other_formulas": [{"formula": "Al3B28", "space_group": "P1", "share_of_atoms": 0.667, "formation_energy_eV_per_atom": -0.039, "structure_is_by_analogy": true}, {"formula": "B", "share_of_atoms": 0.301}, {"formula": "Cd", "share_of_atoms": 0.032}], "energy_above_that_mixture_meV_per_atom": -15}, "notes_on_the_results": {"notes": ["The relaxed crystal is itself among the listed phases, one built by analogy with a form of MgAl₂B₂₈.", "No moments survive from a start with parallel spins.", "Whether the band gap is direct is left open, since the calculated cell is nearly 2 copies of a smaller one, whose bands it folds together.", "At its size, the gap in r²SCAN is typically 20 to 40% too narrow, by our tests, and can be under half the real one."]}, "run_times": {"relaxation_and_ground_state": ["The learned potential PET-MAD, first guess at the structure, which DFT may not use (62 atoms): 12 s on 4 vCPUs (Intel Xeon).", "r²SCAN single point, 3 runs (62 atoms): from 20 s (24 k-points, spin-polarised) to 37 s (100 k-points) on 16 vCPUs (AMD EPYC), summing to 89 s.", "r²SCAN relaxation (62 atoms, 48 k-points, 7 steps): 40 s on 16 vCPUs (Intel Xeon).", "r²SCAN single point with band energies, 3 runs (62 atoms, 60 k-points): from 29 s (bands at 15 k-points) to 98 s (bands at 191 k-points) on 16 vCPUs (Intel Xeon), summing to 2.9 min.", "Together these used 82 vCPU-minutes."]}}